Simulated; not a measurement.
{"formula": "Gd5As2O10F", "space_group": "P1", "property": "refractive index and optical absorption", "method": {"name": "r²SCAN by independent particles, moved to HSE06's gap, without excitons, local fields, phonons or spin–orbit coupling", "program": "dft", "known_error": "We have no test on magnets, and in our tests on 54 other crystals with direct gaps over 1.2 eV, it missed the refractive index measured below the gap by 3% on average."}, "notes": ["In a magnet one shift for all transitions is crude, and those within an ion's own shell, which colour many such crystals, are missing. r²SCAN misplaces the f levels of Gd, so the transitions from or to them are unreliable.", "The remaining notes are on the crystal's structure and ground state.", "The gap in r²SCAN is typically 20 to 30% too narrow, by our tests.", "r²SCAN can choose the wrong magnetic order, or give one to a crystal that really has none."], "values": {"refractive_index_at_long_wavelengths": 1.95, "electronic_permittivity": 3.81, "refractive_index_at_589_nm": 1.99, "refractive_index_at_589_nm_by_polarisation": {"at 18° from c": 1.94, "at 56° from b": 2.01, "at 15° from a": 2.01}, "birefringence_at_long_wavelengths": 0.063, "birefringence_at_589_nm": 0.07, "abbe_number": 36, "onset_of_direct_absorption_at_1_per_μm_eV": 5.06, "onset_above_band_gap_eV": 0.06, "onset_of_direct_absorption_at_10_per_μm_eV": 5.16, "direct_absorption_at_589_nm_per_μm": 0, "efficiency_of_an_ideal_solar_cell_0.5_μm_thick_by_direct_absorption_percent": 0.0}, "structure": {"cell": {"a": 5.618, "b": 6.461, "c": 8.921, "alpha": 111.41, "beta": 91.09, "gamma": 114.12}, "sites": [["Gd", "1a", 0, 0, 0], ["Gd", "1a", 0.0186, 0.9747, 0.5749], ["Gd", "1a", 0.2643, 0.4608, 0.4115], ["Gd", "1a", 0.5121, 0.9754, 0.2873], ["Gd", "1a", 0.7685, 0.4798, 0.1593], ["As", "1a", 0.3146, 0.5704, 0.8968], ["As", "1a", 0.732, 0.402, 0.6857], ["O", "1a", 0.1366, 0.6877, 0.0429], ["O", "1a", 0.1461, 0.7423, 0.3776], ["O", "1a", 0.1924, 0.2557, 0.8648], ["O", "1a", 0.3757, 0.2196, 0.1994], ["O", "1a", 0.433, 0.2651, 0.535], ["O", "1a", 0.6113, 0.7007, 0.0469], ["O", "1a", 0.6507, 0.7416, 0.3815], ["O", "1a", 0.8805, 0.7148, 0.7069], ["O", "1a", 0.8949, 0.2222, 0.2242], ["O", "1a", 0.9052, 0.2731, 0.5437], ["F", "1a", 0.6787, 0.1109, 0.9269]], "relaxed_in": "r²SCAN", "starting_structure": "a guess, made by putting other elements into another crystal's structure, and relaxing or resizing it with learned potentials"}, "ground_state": {"method": "r²SCAN", "program": "dft", "energy_above_hull_meV_per_atom": 0, "magnetic_order": "antiferromagnetic"}, "notes_on_the_results": {"notes": ["Every transition is moved up by 0.95 eV, which makes the least direct gap 5.06 eV, as in HSE06. The band gap in HSE06 is 5.00 eV, and without phonons nothing is absorbed between the two.", "The transition across r²SCAN's least direct gap is weak: its Kane energy 2|p|²/m is 0.15 eV, as a mean over polarisations. The first transition at that point whose mean Kane energy is 1 eV or more lies 1.79 eV higher.", "The polarisations' onsets lie close together: their spread, from where one reaches 1 per μm to where all do, is 0.06 eV.", "Up to 12 eV, the mean ε₂, smoothed by 0.1 eV, has a peak of 5.2 at 10.1 eV.", "The onsets share the error of HSE06's gap. In our tests on crystals other than halides to which it gave 4 to 6 eV, HSE06 missed 14 measured band gaps by 0.4 eV on average, nearly always too narrow, and 28 edges of absorption by as much, either way."]}, "run_times": {"this_property": ["HSE06 single point with band energies (36 atoms, 16 k-points, bands at 7 k-points, spin-polarised): 2.5 min on 32 vCPUs (Intel Xeon).", "r²SCAN single point with independent-particle optics (36 atoms, 84 k-points, 420 bands, k·p interpolation between the k-points, spin-polarised): 12 min on 16 vCPUs (Intel Xeon).", "r²SCAN single point with independent-particle optics (36 atoms, 84 k-points, 1 k-point for the optics, 184 empty bands, spin-polarised): 8.3 min on 16 vCPUs (AMD EPYC).", "Together these used 6.8 vCPU-hours."]}}